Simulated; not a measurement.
{"series": "Adsorption of the hydrides of Ge, As, Se and Br on bare AlN(10-10)", "what_changes": "the element", "about": "These values are gathered from the members' own records, and the series may have further members that aren't given here. A pair of members is compared in the methods that have both. The methods disagree on it if two put it in opposite orders, each by more than any stated margin, and it's otherwise too close to tell if one is within that margin. Signs are counted likewise. A percentage is null where the mean size is within the margin. Agreement between methods doesn't show that they're right.", "quantities": [{"quantity": "adsorption energy, in eV", "methods_and_checks": ["Plane-wave PAW DFT, with one adsorbate in a periodic slab's cell. A learned potential proposed the poses, r²SCAN+rVV10 relaxed the best, and the other functionals took its lowest structure, which they relaxed again on metals and left as it was elsewhere, so another form may be lower in them. Each value is for the lowest structure found in which the adsorbate stays whole, counted from the clean slab and the free adsorbate, and is negative for binding. A member that reacted in every start, or in effect in its lowest structure, is missing. Reactions weren't searched for and no barrier was calculated, so a member with no remark on a lower product may be only metastable too. Members can also differ in their cell, as each one's coverage shows, and unlike surfaces in their slab's thickness and in how fully they're ended."], "members": [{"member": "GeH4", "note": "1.1 per nm²; H partly bonded to the surface's Al at 1.91 Å; the search also met a lower product of a reaction, at -2.05 eV in r²SCAN+rVV10; its class is unchecked against measurements", "r²SCAN+rVV10": -0.57, "rev-vdW-DF2": -0.51, "RPBE-D3": -0.54, "HSE06-D3": -0.7, "ωB97M-V": -0.58}, {"member": "AsH3", "note": "1.1 per nm²; As bonded to the surface's Al at 2.61 Å; the search also met a lower product of a reaction, at -2.13 eV in r²SCAN+rVV10; its class is unchecked against measurements", "r²SCAN+rVV10": -0.95, "rev-vdW-DF2": -0.84, "RPBE-D3": -0.89, "HSE06-D3": -1.14, "ωB97M-V": -0.94}, {"member": "HBr", "note": "1.1 per nm²; Br bonded to the surface's Al at 2.62 Å; the search also met a lower product of a reaction, at -3.52 eV in r²SCAN+rVV10; its class is unchecked against measurements", "r²SCAN+rVV10": -0.76, "rev-vdW-DF2": -0.69, "RPBE-D3": -0.69, "HSE06-D3": -0.83, "ωB97M-V": -0.73}], "agreement": {"margin": 0.05, "all methods": {"on_each_member's_sign": {"agree": 3, "disagree": 0}, "on_each_pair's_order": {"agree": 3, "disagree": 0}}, "rev-vdW-DF2 against r²SCAN+rVV10": {"on_each_member's_sign": {"agree": 3, "disagree": 0}, "on_each_pair's_order": {"agree": 3, "disagree": 0}, "mean_difference": 0.08, "mean_absolute_difference_as_percent_of_the_mean_size": 10.5, "mean_absolute_difference_in_changes_between_members_as_percent_of_their_mean_size": 13.2}, "RPBE-D3 against r²SCAN+rVV10": {"on_each_member's_sign": {"agree": 3, "disagree": 0}, "on_each_pair's_order": {"agree": 3, "disagree": 0}, "mean_difference": 0.0533, "mean_absolute_difference_as_percent_of_the_mean_size": 7.0, "mean_absolute_difference_in_changes_between_members_as_percent_of_their_mean_size": 10.5}, "HSE06-D3 against r²SCAN+rVV10": {"on_each_member's_sign": {"agree": 3, "disagree": 0}, "on_each_pair's_order": {"agree": 3, "disagree": 0}, "mean_difference": -0.13, "mean_absolute_difference_as_percent_of_the_mean_size": 17.1, "mean_absolute_difference_in_changes_between_members_as_percent_of_their_mean_size": 31.6}, "ωB97M-V against r²SCAN+rVV10": {"on_each_member's_sign": {"agree": 3, "disagree": 0}, "on_each_pair's_order": {"agree": 3, "disagree": 0}, "mean_difference": 0.01, "mean_absolute_difference_as_percent_of_the_mean_size": 2.2, "mean_absolute_difference_in_changes_between_members_as_percent_of_their_mean_size": 10.5}}}]}